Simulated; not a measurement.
{"solid": "Co3C", "about": "A crystal that was tested as a rival to conductors in their atomic layer deposition. It may be unstable, or no solid at these temperatures. It was relaxed from a database's structure, with no shaking. No other forms were searched, so this needn't be the lowest or the usual one.", "method": "Plane-wave PAW DFT, with no Hubbard U or spin–orbit coupling. rev-vdW-DF2 made the structures, and the other functionals are single points on those. Each energy had a search for lower electronic states, and is extrapolated to no smearing. optB88-vdW is close kin to rev-vdW-DF2, so their agreement shows little, and RPBE has no dispersion, which leaves layered and molecular crystals strained or unbound. Every functional's thermal terms come from rev-vdW-DF2's harmonic phonons (by phonopy), at a fixed volume, with no electronic, magnetic or configurational entropy. Melting, sublimation and other changes of phase are ignored.", "lab_check": "This sort of solid hasn't been checked against measurements here.", "formation_in_eV_an_atom": {"from": "solid Co and graphite", "static_energy": {"rev-vdW-DF2": 0.1, "r²SCAN+rVV10": 0.194, "optB88-vdW": 0.133, "RPBE": 0.158}, "agreement_on_that": "The methods agree on the sign, and range over 0.09 eV an atom, or 64% of their mean.", "enthalpy_at_298_K": {"rev-vdW-DF2": 0.083, "r²SCAN+rVV10": 0.176, "optB88-vdW": 0.115, "RPBE": 0.141}, "free_energy_at_200_°C": {"rev-vdW-DF2": 0.075, "r²SCAN+rVV10": 0.168, "optB88-vdW": 0.108, "RPBE": 0.133}, "free_energy_at_300_°C": {"rev-vdW-DF2": 0.072, "r²SCAN+rVV10": 0.166, "optB88-vdW": 0.105, "RPBE": 0.13}, "free_energy_at_400_°C": {"rev-vdW-DF2": 0.07, "r²SCAN+rVV10": 0.163, "optB88-vdW": 0.102, "RPBE": 0.128}}, "in_rev-vdW-DF2": {"space_group": "Pnma (62)", "volume_in_Å³_an_atom": 9.0, "shortest_distances_in_Å": {"Co–Co": 2.405, "C–C": 3.0, "C–Co": 1.915}, "structure": {"cell": {"a_Å": 4.904, "b_Å": 6.661, "c_Å": 4.406, "alpha": 90.0, "beta": 90.0, "gamma": 90.0}, "fractional_positions": "Co 0.8186 0.9305 0.6704; Co 0.6814 0.0695 0.1704; Co 0.3186 0.5695 0.8296; Co 0.1814 0.4305 0.3296; Co 0.0377 0.2500 0.8443; Co 0.4623 0.7500 0.3443; Co 0.5377 0.2500 0.6557; Co 0.9623 0.7500 0.1557; Co 0.8186 0.5695 0.6704; Co 0.6814 0.4305 0.1704; Co 0.3186 0.9305 0.8296; Co 0.1814 0.0695 0.3296; C 0.1186 0.7500 0.5540; C 0.3814 0.2500 0.0540; C 0.6186 0.7500 0.9460; C 0.8814 0.2500 0.4460"}, "phonons": {"atoms_in_the_supercell": 64, "highest_in_cm⁻¹_with_no_LO–TO_splitting": 620, "zero_point_energy_in_eV_an_atom": 0.051, "entropy_at_298_K_in_J/K_a_mole_of_formula_units": 92.6}}, "moments_in_μB": {"rev-vdW-DF2": {"largest_on_an_atom": 1.04, "net_a_formula_unit": 2.96}, "r²SCAN+rVV10": {"largest_on_an_atom": 1.34, "net_a_formula_unit": 3.91}, "optB88-vdW": {"largest_on_an_atom": 1.03, "net_a_formula_unit": 2.93}, "RPBE": {"largest_on_an_atom": 1.09, "net_a_formula_unit": 3.12}}, "doubts": ["Only collinear magnetic orders that fit this cell were searched."], "run_times": ["rev-vdW-DF2 relaxation of a crystal (16 atoms): 18 s on 16 vCPUs (AMD EPYC).", "rev-vdW-DF2 single point, with a search for lower electronic states (16 atoms): 57 s on 16 vCPUs (AMD EPYC).", "r²SCAN+rVV10 single point, with a search for lower electronic states (16 atoms): 55 s on 16 vCPUs (AMD EPYC).", "optB88-vdW single point, with a search for lower electronic states (16 atoms): 40 s on 16 vCPUs (AMD EPYC).", "RPBE single point, with a search for lower electronic states (16 atoms): 41 s on 16 vCPUs (AMD EPYC).", "rev-vdW-DF2 forces for phonopy's finite displacements, in the DFT code (64 atoms): 641 s on 16 vCPUs (AMD EPYC)."]}